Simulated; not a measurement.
{"formula": "Y3(SeO3)4F", "space_group": "P6_3", "property": "phonon spectrum", "method": {"name": "harmonic phonons by finite displacements in r²SCAN", "program": "The DFT code for the forces and phonopy 4.13 for the interpolation, with our own scripts for the force constants and sums", "known_error": "In our tests of r²SCAN on insulators without moments, the highest optical frequency at Γ, without any longitudinal shift, was typically 1.3% from the measured one (91 crystals) and the entropy at 298 K 1.2% (62), with nine in ten within about 6 and 4%, but one soft polar mode was 30% too low."}, "notes": ["The force constants are from frozen waves at 4 distinct wavevectors, on a superlattice that is at least 14 Å across.", "The LO–TO splitting is from Born charges and ε∞ found by perturbation theory with r²SCAN.", "The optical frequencies at Γ are without the shift of the longitudinal modes.", "The sums over the modes are given whether or not the crystal survives to each temperature, and leave out anharmonicity and thermal expansion.", "An instability between the calculated wavevectors could be missed, as could a weak one to a uniform strain.", "The Debye temperature is that of a Debye spectrum with the same mean frequency, and can lie far from the usual one, which rests on the sound waves.", "The dispersion's lines are in the reciprocal axes of the conventional cell, and run from Γ up to the wave that doubles the primitive cell. A point with * is interpolated, which is least sure for the lowest branches, and can make a real mode imaginary. At ζ = 0 the longitudinal modes have their shift for that direction. Only the lowest and the highest modes are listed, and … stands for the rest.", "The remaining notes are on the crystal's structure and ground state.", "The gap in r²SCAN is typically 20 to 30% too narrow, by our tests."], "values": {"has_imaginary_modes": false, "highest_frequency_cm-1": 893, "optical_frequencies_at_gamma_cm-1": [35, 57, 57, 72, 72, 86, 86, 88, 92, 93, 93, 95, 95, 101, 112, 113, 113, 122, 124, 124, 134, 136, 136, 141, 151, 151, 154, 155, 155, 168, 174, 174, 178, 184, 184, 184, 184, 186, 202, 206, 206, 206, 212, 226, 227, 227, 237, 237, 238, 244, 254, 254, 257, 259, 273, 273, 273, 278, 278, 283, 283, 294, 294, 306, 306, 341, 341, 345, 345, 359, 362, 362, 372, 372, 375, 386, 386, 387, 387, 420, 420, 422, 424, 424, 425, 466, 468, 468, 472, 480, 487, 487, 505, 659, 659, 661, 661, 690, 694, 712, 712, 747, 753, 753, 785, 785, 788, 788, 791, 803, 814, 871, 871, 882, 883, 888, 888], "highest_longitudinal_frequency_at_gamma_cm-1": 893, "frequencies_at_zone_boundary_cm-1": {"M": [20, 38, 47, 52, 57, 62, 75, 75, 77, 81, 84, 87, 92, 95, 101, 102, 103, 112, 114, 121, 122, 127, 130, 130, 136, 141, 142, 145, 149, 154, 158, 162, 162, 168, 170, 175, 179, 182, 187, 191, 191, 200, 201, 211, 213, 213, 217, 228, 229, 234, 235, 241, 245, 256, 257, 259, 269, 270, 272, 277, 278, 282, 287, 287, 297, 301, 302, 306, 341, 341, 345, 349, 361, 365, 369, 373, 373, 374, 380, 382, 388, 393, 417, 418, 423, 424, 431, 439, 467, 469, 469, 472, 473, 489, 496, 501, 659, 662, 672, 673, 697, 705, 710, 744, 750, 753, 763, 776, 780, 786, 792, 795, 812, 814, 872, 875, 882, 890, 891, 892], "L": [49, 49, 58, 58, 65, 65, 73, 73, 82, 82, 86, 86, 95, 95, 103, 103, 111, 111, 117, 117, 124, 124, 132, 132, 142, 142, 144, 144, 152, 152, 154, 154, 162, 162, 176, 176, 181, 181, 189, 189, 195, 195, 206, 206, 212, 212, 223, 223, 228, 228, 238, 238, 244, 244, 255, 255, 260, 260, 272, 272, 281, 281, 286, 286, 299, 299, 304, 304, 342, 342, 347, 347, 366, 366, 368, 368, 372, 372, 383, 383, 387, 387, 422, 422, 423, 423, 427, 427, 471, 471, 478, 478, 485, 485, 498, 498, 661, 661, 669, 669, 700, 700, 722, 722, 734, 734, 781, 781, 790, 790, 796, 796, 817, 817, 870, 870, 886, 886, 890, 890], "A": [49, 49, 51, 51, 67, 67, 71, 71, 80, 80, 84, 84, 94, 94, 99, 99, 106, 106, 124, 124, 126, 126, 129, 129, 141, 141, 142, 142, 149, 149, 161, 161, 163, 163, 174, 174, 185, 185, 187, 187, 202, 202, 206, 206, 206, 206, 223, 223, 232, 232, 232, 232, 242, 242, 248, 248, 271, 271, 278, 278, 282, 282, 288, 288, 294, 294, 303, 303, 341, 341, 349, 349, 363, 363, 369, 369, 373, 373, 384, 384, 387, 387, 420, 420, 424, 424, 428, 428, 475, 475, 475, 475, 479, 479, 507, 507, 658, 658, 662, 662, 692, 692, 723, 723, 743, 743, 780, 780, 789, 789, 796, 796, 824, 824, 871, 871, 886, 886, 887, 887]}, "dispersion_cm-1": {"(ζ, 0, 0)": {"ζ = 0": [0, 0, 0, 35, 57, 57, 72, 72, 86, 88, 89, 92, 93, 93, 95, 96, 101, 112, 113, 113, 122, "…", 871, 882, 883, 888, 888, 893], "ζ = 1/4*": [18, 23, 34, 38, 61, 62, 71, 74, 82, 84, 87, 90, 92, 94, 97, "…", 879, 882, 889, 890, 893], "ζ = 1/2": [20, 38, 47, 52, 57, 62, 75, 75, 77, 81, 84, 87, 92, 95, 101, "…", 875, 882, 890, 891, 892]}, "(ζ, ζ, 0)": {"ζ = 0": [0, 0, 0, 35, 57, 57, 72, 72, 86, 88, 89, 92, 93, 93, 95, 96, 101, 112, 113, 113, 122, "…", 871, 882, 883, 888, 888, 893], "ζ = 1/3*": [40, 40, 49, 49, 50, 61, 74, 79, 80, 80, 85, 85, 91, 97, 97, 98, 110, 110, 115, 121, 121, 121, "…", 813, 813, 873, 873, 882, 892, 892, 892], "ζ = 1/2": [20, 38, 47, 52, 57, 62, 75, 75, 77, 81, 84, 87, 92, 95, 101, "…", 875, 882, 890, 891, 892]}, "(0, 0, ζ)": {"ζ = 0": [0, 0, 0, 35, 57, 57, 72, 72, 86, 86, 88, 93, 93, 93, 95, 95, 105, 112, 113, 113, 125, 125, 125, 134, "…", 832, 871, 871, 883, 888, 888, 891], "ζ = 1/4*": [28, 28, 47, 53, 56, 60, 67, 74, 78, 86, 87, 88, 93, 95, 100, "…", 879, 880, 884, 890, 890], "ζ = 1/2": [49, 49, 51, 51, 67, 67, 71, 71, 80, 80, 84, 84, 94, 94, 99, 99, 105, 105, 124, 124, 126, 126, 129, 129, 141, 141, 142, 142, 149, 149, "…", 796, 796, 824, 824, 871, 871, 886, 886, 887, 887]}}, "density_of_states": {"bin_width_cm-1": 50, "percent_of_modes": [2, 10, 12, 11, 10, 10, 5, 8, 5, 6, 1, 0, 0, 4, 3, 6, 2, 5]}, "mean_frequency_cm-1": 349, "mean_frequency_by_element_cm-1": {"Y": 182, "Se": 263, "O": 425, "F": 294}, "debye_temperature_of_the_mean_frequency_K": 670, "widest_gap_cm-1": 151, "branch_groups": [{"branches": 68, "range_cm-1": [0, 310], "kinetic_energy_percent": {"O": 44, "Se": 27, "Y": 25}}, {"branches": 14, "range_cm-1": [338, 396], "kinetic_energy_percent": {"O": 70, "F": 20}}, {"branches": 6, "range_cm-1": [416, 441], "kinetic_energy_percent": {"O": 79, "Se": 16}}, {"branches": 8, "range_cm-1": [466, 507], "kinetic_energy_percent": {"O": 86}}, {"branches": 18, "range_cm-1": [658, 832], "kinetic_energy_percent": {"O": 84, "Se": 15}}, {"branches": 6, "range_cm-1": [867, 893], "kinetic_energy_percent": {"O": 89, "Se": 11}}], "zero_point_energy_meV_per_atom": 65.0, "vibrational_free_energy_meV_per_atom": {"50 K": 65, "100 K": 62, "200 K": 51, "298 K": 32, "600 K": -63, "1000 K": -244}, "vibrational_entropy_J_per_K_mol_atoms": {"50 K": 2.1, "100 K": 6.5, "200 K": 15.2, "298 K": 22.2, "600 K": 37.2, "1000 K": 49.3}, "isochoric_heat_capacity_J_per_K_mol_atoms": {"50 K": 4.0, "100 K": 9.3, "200 K": 15.8, "298 K": 19.2, "600 K": 23.0, "1000 K": 24.2}, "isochoric_specific_heat_at_298_K_J_per_g_K": 0.484, "mean_on_site_force_constant_N_per_m": {"Y": 222, "Se": 569, "O": 230, "F": 108}, "rms_displacement_along_one_axis_at_298_K_Å": {"Y": 0.091, "Se": 0.095, "O": 0.121, "F": 0.106}, "rms_displacement_along_one_axis_at_0_K_Å": {"Y": 0.038, "Se": 0.04, "O": 0.065, "F": 0.061}, "rms_displacement_by_axis_at_298_K_Å": {"Y": {"c": 0.078, "perpendicular to c": 0.096}, "Se": {"c": 0.096, "perpendicular to c": 0.094}, "O": {"c": 0.113, "perpendicular to c": 0.125}, "F": {"c": 0.116, "perpendicular to c": 0.1}}}, "structure": {"cell": {"a": 10.061, "c": 7.198}, "sites": [["Y", "6c", 0.0704, 0.5249, 0], ["Se", "2b", "1/3", "2/3", 0.594], ["Se", "6c", 0.1371, 0.3013, 0.277], ["O", "6c", 0.0879, 0.4423, 0.2959], ["O", "6c", 0.0834, 0.7229, 0.435], ["O", "6c", 0.1315, 0.769, 0.071], ["O", "6c", 0.1607, 0.5454, 0.6988], ["F", "2b", "1/3", "2/3", 0.0298]], "relaxed_in": "r²SCAN", "starting_structure": "a guess, made by putting other elements into another crystal's structure, and relaxing or resizing it with learned potentials"}, "ground_state": {"method": "r²SCAN", "program": "dft", "energy_above_hull_meV_per_atom": 0, "magnetic_order": "none"}, "notes_on_the_results": {"notes": ["The zone's boundary is listed only where a wave doubles the cell. The softest mode there has 41% of its kinetic energy on Se, 35% on Y and 22% on O, and moves the atoms mostly perpendicular to c. Se moves furthest."]}, "run_times": {"this_property": ["r²SCAN single point, 183 runs: from 18 s (40 atoms, 48 k-points) to 3.0 min (80 atoms, 24 k-points) on 16 vCPUs, summing to 3.9 h.", "r²SCAN DFPT permittivity and Born charges with their ground state (40 atoms, 36 k-points, further k-points of its own for the field's response): 44 s on 16 vCPUs (Intel Xeon).", "phonopy, phonon spectrum and thermal properties from given force constants (40 atoms): 28 s on 4 vCPUs (Intel Xeon).", "phonopy, phonon density of states from given force constants (40 atoms): 9 s on 4 vCPUs (Intel Xeon).", "phonopy, phonon dispersion from given force constants (40 atoms): 2 s on 4 vCPUs (Intel Xeon).", "Together these used 63 vCPU-hours."]}}